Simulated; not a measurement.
{"formula": "Mn2Pt5Cu", "space_group": "I4/mmm", "property": "magnetocrystalline anisotropy and orbital moments", "method": {"name": "r²SCAN with spin–orbit coupling, in the projected form, by second variation, summed by tetrahedra, without the spins' canting", "program": "dft", "known_error": "On 20 ferromagnetic metals in our tests, given their measured structures and orders, it had the measured easy direction for 16 and the anisotropy constant within a factor of two for 10, but another order can reverse its sign. r²SCAN has no unique form for spins that can tilt. On 60 random magnets with small cells, in the DFT code but with smearing, older PAW data and coarser k-meshes, the spin–orbit part in its multicollinear form, which we trust less, differed from the projected form's by a median of 21%, and had the other sign for 6."}, "notes": ["The anisotropy field is 2K/M, the magnetic hardness is √(K/μ₀M²), and the bound on the energy product is for a coercivity as large as that field.", "With so heavy an element, second variation can be a third off a self-consistent result.", "The anisotropy is for 0 K, and includes the dipolar energy. We haven't tested the orbital moments against measurements.", "An element's sites are numbered as they come in the structure.", "The remaining notes are on the crystal's structure and ground state.", "r²SCAN can give a metal moments that are too large, or that the real one lacks, and can choose the wrong order."], "structure": {"cell": {"a": 5.523, "c": 7.634}, "sites": [["Mn", "4c", 0, 0.5, 0], ["Pt", "2a", 0, 0, 0], ["Pt", "8f", 0.25, 0.25, 0.25], ["Cu", "2b", 0, 0, 0.5]], "relaxed_in": "r²SCAN", "starting_structure": "a guess, made by putting other elements into another crystal's structure, and relaxing or resizing it with learned potentials"}, "values": {"anisotropy_constant_MJ_per_m3": 2.47, "anisotropy_energy_meV_per_magnetic_atom": 0.9, "easy_axis": "c", "direction_is_clear_of_the_k_point_error": true, "anisotropy_field_T": 7.2, "magnetic_hardness_parameter": 2.04, "bound_on_the_energy_product_kJ_per_m3": 149, "spin_magnetisation_T": 0.86, "orbital_moments_μB": {"spins along c": {"Mn": 0.026, "Pt1": -0.017, "Pt2": 0.009}, "spins along a": {"Mn": 0.02, "Pt1": -0.012, "Pt2": 0.009}}}, "ground_state": {"method": "r²SCAN", "program": "dft", "energy_above_hull_meV_per_atom": 0, "magnetic_order": "ferromagnetic"}, "notes_on_the_results": {"notes": ["Spin–orbit coupling is added to the collinear state by second variation. In r²SCAN the spin moments within atomic spheres are Mn 4.04, Pt1 0.07, Pt2 0.13, Cu 0.04 μB.", "The easy axis is c. Spins at right angles to it, along a, cost 0.90 meV per magnetic atom more, so K = 2.47 MJ/m³, to within about 0.16 from the k-points and how they are summed.", "In meV per magnetic atom, the energy along a less that along c is made of +0.94 from spin–orbit coupling in second variation with smearing, −0.05 from removing the smearing and +0.01 from the dipolar fields between the atoms (without a sample's shape). Half the change in each element's spin–orbit energy is Mn −0.30, Pt +1.18, Cu −0.03. That splits what two elements cause together equally between them, and would add up to the first part if second order were exact.", "Orbital moments are means over a site's atoms, projected on orthogonalised (Löwdin) atomic orbitals, in second variation, and positive where parallel to the atom's spin.", "The dipolar part is summed over the spin density of the run without spin–orbit coupling. It leaves out each atom's field on itself, taking an atom to be all the points that lie nearest to it.", "In its projected form, r²SCAN sees the spin density only along the direction that is being tested, so a tilt of the spins away from that direction has no exchange field. Symmetry lets the spins cant when they lie along some of these directions. The projected form leaves out the energy of that canting, which can exceed the whole anisotropy, and reverse its sign.", "The finest k-mesh has 9,261 points. The directions' energies are summed on it by tetrahedra, which have no smearing but converge more slowly with the k-mesh. The density, the spin and orbital moments and the elements' shares have a Gaussian smearing of 0.1 eV. The PAW data and the cutoff, of 627 eV, are the defaults of the DFT code."]}, "run_times": {"this_property": ["r²SCAN single point (8 atoms, 7×7×7 k-mesh, spin-polarised): 17 s on 4 vCPUs (Intel Xeon).", "NumPy and SciPy, dipolar sum over the spin density: 4 s on 4 vCPUs (Intel Xeon).", "r²SCAN single point with force-theorem magnetic anisotropy, continued from the converged state, 2 runs (8 atoms, 7×7×7 k-mesh, spin-polarised): 2.7 min (14×14×14 k-mesh for the non-self-consistent bands) and 5.8 min (21×21×21 k-mesh for the non-self-consistent bands) on 4 vCPUs (Intel Xeon).", "Together these used 35 vCPU-minutes."]}}